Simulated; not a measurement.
{"formula": "Y4MnSe7", "space_group": "Cm", "property": "surface energy and band edges", "of": {"face": "(3 1 -1)", "terminations": ["Se, with Y at 0.12 Å and Se at 0.44 Å beneath it as cut", "Se, with Y at 0.12 Å and Se at 0.61 Å beneath it as cut"]}, "method": {"name": "r²SCAN+rVV10 on a slab", "program": "dft"}, "notes": ["The cut breaks 9.8 Y–Se (2.78 to 3.03 Å) and 2.0 Mn–Se (2.73 to 2.74 Å) bonds per nm², for the two new faces together.", "The slab's two sides differ, so its energy and stress are their means, and any pair of numbers is in the order of the terminations.", "The slab is bare and stoichiometric. A learned potential (PET-OMat) chose its cut.", "The remaining notes are on the crystal's structure and ground state.", "Without a U, the gap in r²SCAN+rVV10 of a compound with moments on an open d shell can be several times too narrow.", "r²SCAN+rVV10 can choose the wrong magnetic order, or give one to a crystal that really has none."], "caution": "Some of these results are doubtful; see the notes after them.", "values": {"mean_surface_energy_J_per_m2": null, "ionisation_energy_eV": null, "electron_affinity_eV": null}, "structure": {"cell": {"a": 13.043, "b": 3.947, "c": 11.974, "beta": 105.32}, "sites": [["Y", "2a", 0, 0, 0], ["Y", "2a", 0.121, 0, 0.4387], ["Y", "2a", 0.307, 0, 0.2], ["Y", "2a", 0.6928, 0, 0.794], ["Mn", "2a", 0.8901, 0, 0.5827], ["Se", "2a", 0.0354, 0, 0.7819], ["Se", "2a", 0.2757, 0, 0.6528], ["Se", "2a", 0.3383, 0, 0.9529], ["Se", "2a", 0.5096, 0, 0.5215], ["Se", "2a", 0.6612, 0, 0.0563], ["Se", "2a", 0.7516, 0, 0.3659], ["Se", "2a", 0.967, 0, 0.2224]], "relaxed_in": "r²SCAN+rVV10", "starting_structure": "a guess, made by putting other elements into another crystal's structure, and relaxing or resizing it with learned potentials", "slab": {"atoms": 144, "thickness_A": 17.5, "surface_cell": {"a": 8.81, "b": 23.18, "gamma": 87.1}}}, "ground_state": {"method": "r²SCAN+rVV10", "program": "dft", "energy_above_hull_meV_per_atom": 22, "magnetic_order": "antiferromagnetic"}, "notes_on_the_results": {"notes": ["As cut, the slab has an electric field inside, from a polar cut or from charge that passes between its sides, and it wasn't relaxed. Another termination of this face needn't have one. Such a field tilts a slab's levels, and makes its energy depend on its thickness. So its figures are unreliable, and none is given as a value."], "on_the_method": {"known_error": "None applies, since it gives no value."}}, "run_times": {"this_property": ["The learned potential PET-OMat, first guess at the structure, which DFT may not use (24 atoms): 9 s on 4 vCPUs (AMD EPYC).", "The learned potential PET-OMat, screening and relaxations of candidate slabs, 4 runs (at most 96 atoms): from 92 s (1 face) to 7.1 min (13 faces) on 16 vCPUs, summing to 12 min.", "r²SCAN+rVV10 single point, 19 runs (spin-polarised): from 38 s (24 atoms, 56 k-points) to 47 min (48 atoms, 56 k-points, cell with vacuum) on 16 vCPUs, summing to 2.9 h.", "r²SCAN+rVV10 single point, 5 runs (spin-polarised, cell with vacuum): from 5.8 min (120 atoms, 21 k-points) to 25 min (120 atoms, 28 k-points) on 32 vCPUs, summing to 66 min.", "r²SCAN+rVV10 relaxation in a fixed cell, 3 runs (72 atoms, 6 k-points, spin-polarised, cell with vacuum): from 3.1 min (7 steps) to 7.9 min (11 steps) on 16 vCPUs (AMD EPYC), summing to 17 min.", "r²SCAN+rVV10 relaxation in a fixed cell, 3 runs (spin-polarised, cell with vacuum): from 3.8 min (72 atoms, 15 k-points, 5 steps) to 30 min (120 atoms, 15 k-points, 9 steps) on 32 vCPUs, summing to 40 min.", "r²SCAN+rVV10 single point with band energies, 3 runs (spin-polarised): from 16 s (24 atoms, 18 k-points, bands at 1 k-point) to 26 min (120 atoms, 8 k-points, bands at 11 k-points, cell with vacuum) on 16 vCPUs, summing to 27 min.", "HSE06 single point with band energies (24 atoms, 18 k-points, bands at 3 k-points, spin-polarised): 68 s on 32 vCPUs (AMD EPYC).", "PBEsol+U single point (24 atoms, 6 k-points, spin-polarised): 23 s on 4 vCPUs (AMD EPYC).", "HSE06 single point (24 atoms, 18 k-points, spin-polarised): 75 s on 32 vCPUs (AMD EPYC).", "HSE06 single point (72 atoms, 3 k-points, spin-polarised, cell with vacuum): 24 min on 16 vCPUs (Intel Xeon).", "Together these used 125 vCPU-hours.", "These runs were for 6 cuts of its faces together."]}}